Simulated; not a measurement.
{"property": "how strain changes a point defect's energies", "host": "α-Al2O3", "formula": "Al2O3", "defect": "La on a site of Al paired with an interstitial Cu", "symbol": "La_Al–Cu_i", "method": "Plane-wave PAW DFT, in a supercell of 190 sites with one k-point away from Γ, Gaussian smearing of 0.01 eV and no symmetry, at 0 K and without vibrations, dispersion or spin–orbit coupling. Each charge starts from its own lowest site, structure and spin, which a search of many sites, rebonded shapes and random moves had found in r²SCAN and HSE06, without strain and with an older build. HSE06 relaxed the atoms to 0.005 eV/Å without strain, and to 0.01 at each strain of the series. DD-r²SCAN and r²SCAN each moved the atoms again, without strain. Each method has its own lattice and elastic constants, and its cutoff's middle is 510 eV in HSE06, 570 eV in DD-r²SCAN and 570 eV in r²SCAN. DD-r²SCAN is a dielectric-dependent global hybrid on r²SCAN, whose 32.2% of exact exchange is the inverse of r²SCAN's optical permittivity. G₀W₀ gives only the slope of the host's gap, on r²SCAN's orbitals and lattice and among 4×4×4 k-points. Each relaxed cell was searched for lower electronic states. A strained one starts from the unstrained structure and magnetic order, so another form may come lower under strain. Dipoles come from the stress less the perfect supercell's, averaged over the defect's own symmetry. Charged formation energies have Kumagai and Oba's correction, with r²SCAN's static permittivity and its slope in the strain. Their dipoles take the band edge's own slope, in place of the program's estimated offset.", "known_error": "Against measurements, and as a share of their mean size, HSE06 missed the volumes of 12 dopants in Si, Ge, GaAs and diamond by 20% on average, the pressure shifts of 16 levels in Si, Ge, GaAs and InP by 19%, and the traceless dipoles of 6 defects in Si and diamond by 26%, with every clear sign right. Most of those levels' shifts are largely the band's own. No other host was checked, and so no oxide or nitride.", "definitions": "Strain and stress are positive in tension. The conventional cell's a lies along x and its b in the plane of x and y, and tensors are listed as xx, yy, zz, yz, xz and xy. The elastic dipole is minus the formation energy's slope in the strain, with the atoms' chemical potentials fixed. The relaxation volume is that energy's slope in the pressure, where 1 Å³ is 6.24 meV/GPa. It's the crystal's change of volume at a fixed number of sites. An atom's listed neighbours are only its nearest, and may leave out bonds that are over about a tenth longer. A charged defect's values depend on where its electrons go, and have the Fermi level tied to the valence band's top unless they name the conduction band. Where a strain splits either edge, dipoles and slopes take its mean, while the series takes the highest valence state and the lowest conduction one. Under biaxial strain the crystal is a film on the named plane with a free face, and under uniaxial stress a bar along the named direction with free sides, both by linear elasticity. The values hold only for the printed form and its copies under the host's symmetry. Any form on an unlike site or along an unlike bond wasn't strained, though it can lie close in energy and have slopes of the other sign.", "notes": ["By the search it can also take the charge -1, +2, +3 and +4, at which it wasn't strained."], "host_crystal": {"space_group": "R-3c", "a_b_c_Å": {"HSE06": [4.753, 4.753, 12.98], "DD-r²SCAN": [4.719, 4.719, 12.89], "r²SCAN": [4.759, 4.759, 12.996]}, "volume_per_atom_Å3": {"HSE06": 8.46, "DD-r²SCAN": 8.29, "r²SCAN": 8.5}, "bulk_modulus_GPa": {"HSE06": 258, "DD-r²SCAN": 277, "r²SCAN": 255}, "elastic_constants_in_HSE06_GPa": {"C11": 500, "C12": 166, "C13": 121, "C14": 21, "C24": -21, "C33": 503, "C44": 150, "C56": 21, "C66": 167}, "band_gap_eV": {"HSE06": 8.17, "DD-r²SCAN": 10.51, "r²SCAN": 7.15}, "gap_under_pressure_meV_per_GPa": {"HSE06": 51.3, "DD-r²SCAN": 50.2, "r²SCAN": 49.6, "G₀W₀": 56.8}, "dipole_to_add_per_unit_charge_for_the_conduction_band_in_HSE06_eV": [17.6, 17.6, 5.3, 0.0, 0.0, 0.0]}, "states": [{"charge": 1, "net_spin_μB": 0, "structure_in_HSE06": {"point_group_within_0.1_Å": "3", "in_words": "One La has 3 O at 2.13 Å, 3 O at 2.53 Å, 3 O at 2.73 Å and 7 Al at 2.94 to 3.07 Å, and lies 0.67 Å from a site of Al, which in the perfect crystal has 6 neighbours at a mean 1.91 Å. One Cu lies between the sites, with 6 O at 2.02 to 2.11 Å and 2 Al at 2.18 to 2.25 Å. The host's other largest moves are O by 0.47 Å, O by 0.47 Å, O by 0.47 Å and Al by 0.37 Å.", "nearest_atoms_Å": ["La 0.00 0.00 -2.56", "Cu 0.00 0.00 2.56", "O -0.95 -1.46 1.54", "O 1.74 -0.09 1.54", "O -0.79 1.55 1.54", "O 0.91 1.41 3.83", "O -1.68 0.08 3.83", "O 0.77 -1.49 3.83", "O -1.14 1.79 -2.74", "O 2.12 0.10 -2.74", "O -0.98 -1.89 -2.74", "Al 0.00 0.00 0.38", "Al 0.00 0.00 4.81", "O 0.80 1.33 -0.56", "O 0.76 -1.35 -0.56", "O -1.55 0.02 -0.56", "O -1.61 -0.09 -4.76", "O 0.72 1.44 -4.76", "O 0.88 -1.35 -4.76", "Al 0.01 2.88 -3.59"]}, "Bader_charges_and_volumes_in_HSE06": "La +2.08 e and 14.4 Å³; Cu +0.55 e and 8.4 Å³; the perfect host's Al +2.59 e and 3.1 Å³; the perfect host's O -1.72 e and 12.0 Å³", "elastic_dipole_eV": {"HSE06": [46.1, 46.1, 44.8, 0.0, 0.0, 0.0], "DD-r²SCAN": [49.0, 49.0, 47.3, 0.0, 0.0, 0.0], "r²SCAN": [46.9, 46.9, 45.2, 0.0, 0.0, 0.0]}, "relaxation_volume_Å3": {"HSE06": 28.4, "DD-r²SCAN": 28.0, "r²SCAN": 29.0}, "relaxation_volume_with_the_Fermi_level_at_the_conduction_band_Å3": {"HSE06": 36.6, "DD-r²SCAN": 36.1, "r²SCAN": 37.0}, "slopes_of_the_formation_energy": {"meV_per_%_of_biaxial_strain": {"(0 0 1)": {"HSE06": -706, "DD-r²SCAN": -752, "r²SCAN": -725}}, "meV_per_%_of_strain_under_uniaxial_stress": {"[1 0 0]": {"HSE06": -248, "DD-r²SCAN": -265, "r²SCAN": -256}}}}], "agreement_of_the_methods": "Each of the defect's volumes and slopes has 3 methods. Of the 4 that aren't close to zero, they agree on every sign, and their range is a median 5% of the largest size. With r²SCAN in a supercell of 380 sites with its own shape and k-point, the relaxation volume of the charge +1 is 28.9 Å³ against 29.0, which differs by 2% of the host's volume per atom. Its dipole's components change by up to 1.4 eV and its principal values by 1.4, of at most 46.9.", "series_in_HSE06": {"hydrostatic_pressure": {"volume_change_%": [-1.5, 0.0, 1.5], "pressure_GPa": [3.99, 0.0, -3.74], "band_gap_eV": [8.369, 8.17, 7.973], "charge_+1": {"change_in_formation_energy_meV": [692, 0, -673], "the_same_at_the_conduction_band_meV": [891, 0, -870], "mean_distance_from_La_to_its_3_nearest_O_Å": [2.124, 2.132, 2.14], "mean_distance_from_Cu_to_its_6_nearest_O_Å": [2.052, 2.062, 2.071]}}, "biaxial_strain_on_(0 0 1)": {"strain_%": [-2.0, -1.0, 0.0, 1.0, 2.0], "stress_GPa": [-13.01, -6.29, 0.0, 5.88, 11.37], "volume_change_per_unit_strain": 1.52, "band_gap_eV": [8.594, 8.408, 8.17, 7.843, 7.519], "rise_of_the_valence_top_beyond_its_mean_slope_meV": [222, 88, 0, -2, -6], "charge_+1": {"change_in_formation_energy_meV": [1693, 808, 0, -691, -1356], "the_same_at_the_conduction_band_meV": [2117, 1046, 0, -1018, -2007], "mean_distance_from_La_to_its_3_nearest_O_Å": [2.107, 2.119, 2.132, 2.145, 2.158], "mean_distance_from_Cu_to_its_6_nearest_O_Å": [2.039, 2.05, 2.062, 2.073, 2.086]}}, "uniaxial_stress_along_[1 0 0]": {"strain_%": [-1.0, 0.0, 1.0], "stress_GPa": [-4.3, 0.0, 4.23], "volume_change_per_unit_strain": 0.53, "band_gap_eV": [8.242, 8.17, 8.053], "rise_of_the_valence_top_beyond_its_mean_slope_meV": [40, 0, 0], "charge_+1": {"change_in_formation_energy_meV": [288, 0, -247], "the_same_at_the_conduction_band_meV": [360, 0, -364], "mean_distance_from_La_to_its_3_nearest_O_Å": [2.127, 2.132, 2.136], "mean_distance_from_Cu_to_its_6_nearest_O_Å": [2.058, 2.062, 2.066]}}}, "run_times": ["HSE06 relaxation and search for lower states of the perfect supercell, in the DFT code (190 atoms): 35 s on one H200.", "HSE06 relaxation and search for lower states, in the DFT code (191 atoms): 30 s on one H100.", "HSE06 relaxations and searches for lower states under strain of the perfect supercell, in the DFT code (190 atoms): 43 s on one H100.", "HSE06 relaxations and searches for lower states under strain of the perfect supercell, in the DFT code, 2 runs (190 atoms): 41 to 74 s each on one H200.", "HSE06 relaxations and searches for lower states under strain, in the DFT code (191 atoms): 171 s on one H100.", "DD-r²SCAN relaxation and search for lower states of the perfect supercell, in the DFT code (190 atoms): 36 s on one H200.", "DD-r²SCAN relaxation and search for lower states, in the DFT code (191 atoms): 39 s on one H100.", "r²SCAN relaxation and search for lower states of the perfect supercell, in the DFT code (190 atoms): 118 s on 8 vCPUs (AMD EPYC).", "r²SCAN relaxation and search for lower states, in the DFT code (191 atoms): 225 s on 8 vCPUs (AMD EPYC 9755).", "r²SCAN relaxation and search for lower states of the perfect supercell, in the DFT code (380 atoms): 206 s on 16 vCPUs (AMD EPYC).", "r²SCAN relaxation and search for lower states, in the DFT code (381 atoms): 789 s on 16 vCPUs (Intel Xeon Platinum 8488C)."]}